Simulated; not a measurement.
{"formula": "CrCmO4Cl", "space_group": "C2/m", "property": "orbital make-up of the electronic states", "method": {"name": "r²SCAN, with Löwdin's projections of the states", "program": "our DFT code", "known_error": "In our tests on 61 crystals, our DFT code and VASP agreed within 0.05 eV on a centre and 1 point on a share nine times in ten, but another choice of orbitals often changes a share by 10 to 60% of itself, and typically moves a centre by 0.1 eV, or by 0.3 for an early metal's d and 0.7 for a metal's p."}, "notes": ["Our DFT code projects the states on free atoms' orbitals, made orthogonal by Löwdin's method, and our own script averages over energy, so counts and shares are approximate.", "A shell's centre is the mean energy of the middle 80% of its filled states, over all its element's atoms, and its marks are the means around their 10% and 90% points. Its count includes its share of the bonds, so a formally empty shell has one too.", "What a shell has below the lowest energy that is counted, as in the 2s bands of N, O and F, is left out, so its count can be short.", "Energies are from the valence-band top, and states are counted down to −12 eV. A shell may have gaps between its marks, so its centre is a mean and needn't be a level. Weight in a distant band can pull a mark far out, and the centre too.", "In reality the 5f states of Cm are much changed by spin–orbit coupling and by correlation, which are left out, so their figures are only a rough guide.", "The shares of the highest filled and the lowest empty state are means over any states that are degenerate with them. Those within 0.3 eV can differ, since a flatter band nearby can outweigh that state.", "The rest of the states lies in shells that aren't named, such as most elements' outer s, or in no orbital, as between the atoms. Most metals' empty p shells aren't projected on, so their neighbours' counts and shares take in part of that weight.", "The d shell of Cm is wide enough to take in part of the neighbours' states, so its weight in the filled states can be too high.", "The remaining notes are on the crystal's structure and ground state.", "Nearly all the compounds of Cm from which the hull is built are copies of like elements' compounds, so a missing competing phase is likelier than usual.", "The gap in r²SCAN is typically 20 to 30% too narrow, by our tests.", "With spin–orbit coupling a gap in r²SCAN is usually too narrow, so it needn't be nearer the real one than the gap without.", "r²SCAN can choose the wrong magnetic order, or give one to a crystal that really has none."], "structure": {"cell": {"a": 10.086, "b": 7.274, "c": 6.717, "beta": 104.93}, "sites": [["Cr", "4i", 0.1377, 0, 0.2665], ["Cm", "4i", 0.2752, 0, 0.8792], ["Cl", "4i", 0.4821, 0, 0.2397], ["O", "4i", 0.0266, 0, 0.7656], ["O", "4i", 0.2136, 0, 0.5095], ["O", "8j", 0.1858, 0.1792, 0.1461]], "relaxed_in": "r²SCAN", "starting_structure": "a guess, made by putting other elements into another crystal's structure, with its cell estimated from like compounds, by learned potentials and a fit to DFT's volumes"}, "values": {"filled_shells": {"Cr 3d": {"electrons_per_atom": 3.9, "centre_eV": -4.73, "lower_mark_eV": -5.4, "upper_mark_eV": -3.4}, "Cm 6d": {"electrons_per_atom": 1.1, "centre_eV": -3.29, "lower_mark_eV": -5.2, "upper_mark_eV": -1.1}, "Cm 5f": {"electrons_per_atom": 7.1, "centre_eV": -1.12, "lower_mark_eV": -2.2, "upper_mark_eV": -0.6}, "Cl 3p": {"electrons_per_atom": 5.4, "centre_eV": -1.22, "lower_mark_eV": -2.5, "upper_mark_eV": -0.4}, "O 2p": {"electrons_per_atom": 4.6, "centre_eV": -3.2, "lower_mark_eV": -5.1, "upper_mark_eV": -1.2}}, "shares_within_0.3_eV_of_the_valence_band_top_percent": {"Cl 3p": 70, "Cm 5f": 19, "O 2p": 5, "Cm 6d": 3, "Cr 3d": 1, "the rest": 1}, "shares_within_0.3_eV_of_the_conduction_band_bottom_percent": {"Cr 3d": 53, "O 2p": 34, "Cm 6d": 5, "Cm 5f": 2, "Cl 3p": 1, "the rest": 5}, "shares_of_the_highest_filled_state_percent": {"Cl 3p": 76, "Cm 5f": 15, "O 2p": 4, "Cm 6d": 3, "Cr 3d": 1, "the rest": 1}, "shares_of_the_lowest_empty_state_percent": {"Cr 3d": 51, "O 2p": 28, "Cm 6d": 12, "Cl 3p": 5, "Cm 5f": 1, "the rest": 3}}, "ground_state": {"method": "r²SCAN", "program": "our DFT code", "energy_above_hull_meV_per_atom": 0, "magnetic_order": "antiferromagnetic"}, "run_times": {"this_property": ["Our DFT code, r²SCAN single point with density of states (14 atoms, 100 k-points, 900-point k-mesh for the density of states, spin-polarised): 87 s on 16 vCPUs (AMD EPYC)."]}}